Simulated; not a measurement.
{"series": "Diffusion of As in place of Si, with one Si vacancy, along grain boundaries of MoSi2 (C11b)", "what_changes": "the boundary", "about": "These values are gathered from the members' own records, and the series may have further members that aren't given here. A pair of members is compared in the methods that have both. The methods disagree on it if two put it in opposite orders, each by more than any stated margin, and it's otherwise too close to tell if one is within that margin. Signs are counted likewise. A percentage is null where the mean size is within the margin. Agreement between methods doesn't show that they're right.", "quantities": [{"quantity": "migration barrier in the easiest direction, in eV", "methods_and_checks": ["r²SCAN forms and saddles in the DFT code, from a learned potential's search, with the other methods as single points on those structures, scaled to their own lattices. They're at 0 K, with one defect in a small periodic cell. Each migration barrier counts from the lowest state in its own cell, so a boundary that binds the mover can have a higher one than the crystal and still carry more. A migration barrier leaves out the cost of forming the defect. Antisites weren't sought beside a guest, while one of the host's own defects stands for any small group that was found with that atom less or more. Too few measurements could be compared to pass or fail our migration barriers in conducting compounds. The mean error of r²SCAN was 1.56 eV for 3 loosely measured activation energies of guests in films of TiN (205% of their size, with all of ours too high). Such measurements disagree widely, and a film may have open gaps between its grains."], "members": [{"member": "(103)[010] symmetric tilt boundary", "r²SCAN": 1.75, "PBEsol": 1.62, "RPBE": 1.55}, {"member": "(211) twin boundary", "r²SCAN": 1.5, "PBEsol": 1.47, "RPBE": 1.39}, {"member": "(112)[1-10] symmetric tilt boundary", "r²SCAN": 1.62, "PBEsol": 1.6, "RPBE": 1.5}, {"member": "(114)[1-10] symmetric tilt boundary", "r²SCAN": 2.26, "PBEsol": 2.31, "RPBE": 2.17}], "agreement": {"margin": 0.05, "all methods": {"on_each_member's_sign": {"agree": 4, "disagree": 0}, "on_each_pair's_order": {"agree": 5, "disagree": 0, "too_close_to_tell": 1}}, "PBEsol against r²SCAN": {"on_each_member's_sign": {"agree": 4, "disagree": 0}, "on_each_pair's_order": {"agree": 5, "disagree": 0, "too_close_to_tell": 1}, "mean_difference": -0.0325, "mean_absolute_difference_as_percent_of_the_mean_size": 3.2, "mean_absolute_difference_in_changes_between_members_as_percent_of_their_mean_size": 22.8}, "RPBE against r²SCAN": {"on_each_member's_sign": {"agree": 4, "disagree": 0}, "on_each_pair's_order": {"agree": 5, "disagree": 0, "too_close_to_tell": 1}, "mean_difference": -0.13, "mean_absolute_difference_as_percent_of_the_mean_size": 7.3, "mean_absolute_difference_in_changes_between_members_as_percent_of_their_mean_size": 14.1}}}, {"quantity": "segregation energy of the lowest state, in eV (negative where it's bound)", "methods_and_checks": [{"for": ["(103)[010] symmetric tilt boundary", "(211) twin boundary", "(114)[1-10] symmetric tilt boundary"], "about": "r²SCAN forms and saddles in the DFT code, from a learned potential's search, with the other methods as single points on those structures, scaled to their own lattices. They're at 0 K, with one defect in a small periodic cell. Each migration barrier counts from the lowest state in its own cell, so a boundary that binds the mover can have a higher one than the crystal and still carry more. A migration barrier leaves out the cost of forming the defect. Antisites weren't sought beside a guest, while one of the host's own defects stands for any small group that was found with that atom less or more. Too few measurements could be compared to pass or fail our migration barriers in conducting compounds. The mean error of r²SCAN was 1.56 eV for 3 loosely measured activation energies of guests in films of TiN (205% of their size, with all of ours too high). Such measurements disagree widely, and a film may have open gaps between its grains. The perfect crystal's energy, from which a segregation energy counts, is corrected to a cell of 432 sites, by a method's own change there, or else by that of r²SCAN (or RPBE, for RPBE+D4). In MoSi2 and WSi2 a defect's energy can converge slowly with the cell's size. So a weak binding's sign may differ at a lower coverage. "}, {"for": ["(112)[1-10] symmetric tilt boundary"], "about": "r²SCAN forms and saddles in the DFT code, from a learned potential's search, with the other methods as single points on those structures, scaled to their own lattices. They're at 0 K, with one defect in a small periodic cell. Each migration barrier counts from the lowest state in its own cell, so a boundary that binds the mover can have a higher one than the crystal and still carry more. A migration barrier leaves out the cost of forming the defect. Antisites weren't sought beside a guest, while one of the host's own defects stands for any small group that was found with that atom less or more. Too few measurements could be compared to pass or fail our migration barriers in conducting compounds. The mean error of r²SCAN was 1.56 eV for 3 loosely measured activation energies of guests in films of TiN (205% of their size, with all of ours too high). Such measurements disagree widely, and a film may have open gaps between its grains. In MoSi2 and WSi2 a defect's energy can converge slowly with the cell's size. So a weak binding's sign may differ at a lower coverage. For Si sites at this twin the two cells' errors mostly cancel, so the perfect crystal's usual cell is kept. "}], "members": [{"member": "(103)[010] symmetric tilt boundary", "r²SCAN": -1.42, "PBEsol": -1.34, "RPBE": -1.28}, {"member": "(211) twin boundary", "r²SCAN": -0.86, "PBEsol": -0.84, "RPBE": -0.77}, {"member": "(112)[1-10] symmetric tilt boundary", "r²SCAN": -1.89, "PBEsol": -1.95, "RPBE": -1.77}, {"member": "(114)[1-10] symmetric tilt boundary", "r²SCAN": -2.36, "PBEsol": -2.47, "RPBE": -2.29}], "agreement": {"margin": 0.05, "all methods": {"on_each_member's_sign": {"agree": 4, "disagree": 0}, "on_each_pair's_order": {"agree": 6, "disagree": 0}}, "PBEsol against r²SCAN": {"on_each_member's_sign": {"agree": 4, "disagree": 0}, "on_each_pair's_order": {"agree": 6, "disagree": 0}, "mean_difference": -0.0175, "mean_absolute_difference_as_percent_of_the_mean_size": 4.1, "mean_absolute_difference_in_changes_between_members_as_percent_of_their_mean_size": 13.1}, "RPBE against r²SCAN": {"on_each_member's_sign": {"agree": 4, "disagree": 0}, "on_each_pair's_order": {"agree": 6, "disagree": 0}, "mean_difference": 0.105, "mean_absolute_difference_as_percent_of_the_mean_size": 6.4, "mean_absolute_difference_in_changes_between_members_as_percent_of_their_mean_size": 4.8}}}, {"quantity": "migration barrier in the easiest direction less the perfect crystal's, in eV", "methods_and_checks": ["r²SCAN forms and saddles in the DFT code, from a learned potential's search, with the other methods as single points on those structures, scaled to their own lattices. They're at 0 K, with one defect in a small periodic cell. Each migration barrier counts from the lowest state in its own cell, so a boundary that binds the mover can have a higher one than the crystal and still carry more. A migration barrier leaves out the cost of forming the defect. Antisites weren't sought beside a guest, while one of the host's own defects stands for any small group that was found with that atom less or more. Too few measurements could be compared to pass or fail our migration barriers in conducting compounds. The mean error of r²SCAN was 1.56 eV for 3 loosely measured activation energies of guests in films of TiN (205% of their size, with all of ours too high). Such measurements disagree widely, and a film may have open gaps between its grains."], "members": [{"member": "(103)[010] symmetric tilt boundary", "r²SCAN": 0.84, "PBEsol": 0.71, "RPBE": 0.73}, {"member": "(211) twin boundary", "r²SCAN": 0.59, "PBEsol": 0.56, "RPBE": 0.57}, {"member": "(112)[1-10] symmetric tilt boundary", "r²SCAN": 0.72, "PBEsol": 0.69, "RPBE": 0.67}, {"member": "(114)[1-10] symmetric tilt boundary", "r²SCAN": 1.35, "PBEsol": 1.4, "RPBE": 1.34}], "agreement": {"margin": 0.05, "all methods": {"on_each_member's_sign": {"agree": 4, "disagree": 0}, "on_each_pair's_order": {"agree": 5, "disagree": 0, "too_close_to_tell": 1}}, "PBEsol against r²SCAN": {"on_each_member's_sign": {"agree": 4, "disagree": 0}, "on_each_pair's_order": {"agree": 5, "disagree": 0, "too_close_to_tell": 1}, "mean_difference": -0.035, "mean_absolute_difference_as_percent_of_the_mean_size": 6.9, "mean_absolute_difference_in_changes_between_members_as_percent_of_their_mean_size": 22.5}, "RPBE against r²SCAN": {"on_each_member's_sign": {"agree": 4, "disagree": 0}, "on_each_pair's_order": {"agree": 6, "disagree": 0}, "mean_difference": -0.0475, "mean_absolute_difference_as_percent_of_the_mean_size": 5.4, "mean_absolute_difference_in_changes_between_members_as_percent_of_their_mean_size": 13.7}}}, {"quantity": "activation energy of that mover's dilute flux in the easiest direction less the perfect crystal's, in eV (with the segregation energy counted)", "methods_and_checks": [{"for": ["(103)[010] symmetric tilt boundary", "(114)[1-10] symmetric tilt boundary"], "about": "r²SCAN forms and saddles in the DFT code, from a learned potential's search, with the other methods as single points on those structures, scaled to their own lattices. They're at 0 K, with one defect in a small periodic cell. Each migration barrier counts from the lowest state in its own cell, so a boundary that binds the mover can have a higher one than the crystal and still carry more. A migration barrier leaves out the cost of forming the defect. Antisites weren't sought beside a guest, while one of the host's own defects stands for any small group that was found with that atom less or more. Too few measurements could be compared to pass or fail our migration barriers in conducting compounds. The mean error of r²SCAN was 1.56 eV for 3 loosely measured activation energies of guests in films of TiN (205% of their size, with all of ours too high). Such measurements disagree widely, and a film may have open gaps between its grains. The perfect crystal's energy, from which a segregation energy counts, is corrected to a cell of 432 sites, by a method's own change there, or else by that of r²SCAN (or RPBE, for RPBE+D4). In MoSi2 and WSi2 a defect's energy can converge slowly with the cell's size. So a weak binding's sign may differ at a lower coverage. "}, {"for": ["(112)[1-10] symmetric tilt boundary"], "about": "r²SCAN forms and saddles in the DFT code, from a learned potential's search, with the other methods as single points on those structures, scaled to their own lattices. They're at 0 K, with one defect in a small periodic cell. Each migration barrier counts from the lowest state in its own cell, so a boundary that binds the mover can have a higher one than the crystal and still carry more. A migration barrier leaves out the cost of forming the defect. Antisites weren't sought beside a guest, while one of the host's own defects stands for any small group that was found with that atom less or more. Too few measurements could be compared to pass or fail our migration barriers in conducting compounds. The mean error of r²SCAN was 1.56 eV for 3 loosely measured activation energies of guests in films of TiN (205% of their size, with all of ours too high). Such measurements disagree widely, and a film may have open gaps between its grains. In MoSi2 and WSi2 a defect's energy can converge slowly with the cell's size. So a weak binding's sign may differ at a lower coverage. For Si sites at this twin the two cells' errors mostly cancel, so the perfect crystal's usual cell is kept. "}], "members": [{"member": "(103)[010] symmetric tilt boundary", "r²SCAN": -0.58, "PBEsol": -0.64, "RPBE": -0.55}, {"member": "(112)[1-10] symmetric tilt boundary", "r²SCAN": -1.17, "PBEsol": -1.26, "RPBE": -1.1}, {"member": "(114)[1-10] symmetric tilt boundary", "r²SCAN": -1.01, "PBEsol": -1.07, "RPBE": -0.95}], "agreement": {"margin": 0.05, "all methods": {"on_each_member's_sign": {"agree": 3, "disagree": 0}, "on_each_pair's_order": {"agree": 3, "disagree": 0}}, "PBEsol against r²SCAN": {"on_each_member's_sign": {"agree": 3, "disagree": 0}, "on_each_pair's_order": {"agree": 3, "disagree": 0}, "mean_difference": -0.07, "mean_absolute_difference_as_percent_of_the_mean_size": 7.6, "mean_absolute_difference_in_changes_between_members_as_percent_of_their_mean_size": 5.1}, "RPBE against r²SCAN": {"on_each_member's_sign": {"agree": 3, "disagree": 0}, "on_each_pair's_order": {"agree": 3, "disagree": 0}, "mean_difference": 0.0533, "mean_absolute_difference_as_percent_of_the_mean_size": 5.8, "mean_absolute_difference_in_changes_between_members_as_percent_of_their_mean_size": 6.8}}}]}